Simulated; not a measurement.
{"material": "amorphous Si₆₀Al₂₆Y₈La₆ oxynitride with 6% N", "family": "silicate, aluminate and oxynitride glasses", "design": {"Al": 26, "Mg": 0, "Sr": 0, "La": 6, "Y": 8, "Sc": 0, "Ta": 0, "Ti": 0, "nitrogen": 6}, "nominal_atomic_percent": {"Si": 21.84, "Al": 9.46, "Y": 2.91, "La": 2.18, "O": 59.79, "N": 3.82}, "method": "One small cell of this glass, which a learned potential quenched from the melt. r²SCAN in the DFT code relaxed the atoms without spin, in a cell whose volume the potential had set, and HSE06 was run on the result. A gap lies between a cell's highest filled and lowest empty levels at Γ, so tail and defect states count. The formation energy is from the elements' crystals and O₂ and N₂ molecules, with no correction. The quench is many orders of magnitude faster than any real melt's, and the glass has no hydrogen or pores, so a deposited film may be denser or lighter. This composition may crystallise, unmix or lose nitrogen when it is really melted.", "check_against_measurements": "None of these values has been checked against measurements.", "atoms_in_the_cell": {"Al": 7, "La": 2, "N": 3, "O": 46, "Si": 17, "Y": 2}, "shows_crystalline_order": false, "formation_energy_ev_per_atom": -2.962, "r2scan_gap_ev": 3.702, "hse06_gap_ev": 5.264, "relaxation": {"converged": true, "steps": 18, "energy_change_ev": -0.14, "largest_force_left_ev_per_angstrom": 0.057}, "structure_from_the_learned_potential": {"cubic_cell_side_angstrom": 10.23, "positions_angstrom": {"Al": [[0.445, 8.787, 8.056], [5.69, 3.562, 9.009], [2.72, 5.548, 7.009], [5.461, 6.145, 8.113], [0.846, 8.709, 2.42], [4.504, 8.204, 6.662], [7.098, 1.655, 5.718]], "La": [[3.384, 6.384, 0.249], [3.121, 1.919, 5.926]], "N": [[5.38, 5.316, 4.945], [6.253, 8.631, 1.406], [7.538, 6.147, 1.542]], "O": [[0.484, 1.319, 5.247], [0.136, 9.085, 3.995], [6.068, 7.275, 6.619], [8.507, 2.346, 6.457], [1.063, 9.277, 6.519], [2.446, 10.144, 4.542], [4.547, 9.792, 3.196], [2.661, 4.702, 1.883], [2.991, 3.229, 3.964], [1.367, 7.763, 9.262], [6.077, 1.109, 1.722], [6.704, 0.359, 6.763], [6.358, 9.848, 9.228], [0.263, 3.936, 5.764], [8.043, 5.994, 5.372], [8.264, 8.077, 9.975], [0.031, 2.31, 10.115], [9.119, 4.112, 1.407], [6.877, 3.485, 2.503], [2.19, 0.99, 9.465], [8.684, 1.599, 1.876], [9.948, 7.154, 7.561], [5.554, 2.608, 5.711], [4.826, 6.446, 2.143], [4.365, 9.824, 7.345], [0.823, 2.773, 2.411], [3.946, 8.023, 5.032], [4.005, 9.953, 0.674], [3.701, 4.108, 6.652], [5.27, 1.941, 8.456], [1.457, 10.066, 1.522], [0.82, 2.159, 7.579], [3.086, 2.007, 1.519], [6.928, 3.874, 10.157], [2.457, 7.963, 2.913], [3.82, 6.819, 7.604], [2.058, 6.061, 5.481], [9.704, 5.944, 9.955], [7.29, 1.31, 4.061], [10.062, 10.218, 8.776], [6.148, 4.55, 7.476], [4.562, 4.909, 9.298], [9.985, 7.567, 1.754], [5.769, 7.278, 9.389], [6.549, 7.488, 3.852], [1.552, 5.314, 8.313]], "Si": [[5.257, 9.966, 1.742], [6.555, 6.513, 5.176], [5.296, 4.151, 6.098], [8.898, 6.946, 0.766], [6.298, 7.142, 2.275], [3.37, 8.944, 3.866], [0.654, 1.339, 9.003], [7.52, 4.422, 1.313], [0.866, 9.965, 5.096], [7.225, 1.871, 2.582], [2.638, 0.625, 0.769], [5.677, 0.414, 7.985], [2.402, 3.17, 2.435], [0.496, 6.425, 8.826], [9.807, 2.669, 1.396], [10.069, 2.49, 6.259], [6.688, 8.476, 9.987]], "Y": [[3.468, 5.678, 3.809], [10.088, 6.003, 5.629]]}}, "structure_relaxed_by_dft": {"cubic_cell_side_angstrom": 10.23, "positions_angstrom": {"Al": [[0.4, 8.729, 8.069], [5.649, 3.577, 9.068], [2.709, 5.621, 6.956], [5.473, 6.147, 8.108], [0.881, 8.721, 2.418], [4.593, 8.228, 6.656], [7.039, 1.732, 5.707]], "La": [[3.488, 6.53, 0.288], [2.854, 2.15, 5.694]], "N": [[5.396, 5.333, 4.963], [6.233, 8.626, 1.416], [7.58, 6.163, 1.586]], "O": [[0.351, 1.146, 5.27], [0.159, 9.004, 3.993], [6.145, 7.27, 6.63], [8.471, 2.616, 6.235], [1.084, 9.186, 6.558], [2.44, 10.141, 4.576], [4.565, 9.836, 3.199], [2.609, 4.824, 1.757], [3.031, 3.37, 3.783], [1.383, 7.68, 9.235], [6.074, 1.14, 1.683], [6.854, 0.513, 6.885], [6.439, 9.867, 9.282], [0.647, 3.636, 5.699], [8.103, 5.927, 5.347], [8.294, 8.047, 10.018], [10.214, 2.218, 10.179], [9.107, 4.094, 1.418], [6.87, 3.495, 2.534], [2.122, 0.914, 9.429], [8.681, 1.603, 1.995], [9.844, 7.137, 7.594], [5.457, 2.609, 5.734], [4.893, 6.422, 2.174], [4.515, 9.796, 7.407], [0.836, 2.823, 2.413], [3.987, 8.038, 5.034], [3.999, 9.998, 0.678], [3.653, 4.152, 6.627], [5.294, 1.939, 8.58], [1.48, 10.122, 1.553], [0.602, 2.046, 7.635], [3.06, 2.114, 1.369], [6.896, 3.952, 10.186], [2.524, 8.001, 2.894], [3.839, 6.845, 7.574], [1.994, 6.076, 5.429], [9.719, 5.891, 9.966], [7.166, 1.273, 4.072], [9.984, 10.102, 8.853], [6.113, 4.538, 7.493], [4.519, 4.958, 9.301], [10.088, 7.546, 1.703], [5.806, 7.282, 9.386], [6.6, 7.496, 3.889], [1.375, 5.282, 8.073]], "Si": [[5.262, 9.989, 1.735], [6.621, 6.49, 5.187], [5.259, 4.158, 6.112], [8.946, 6.914, 0.785], [6.347, 7.157, 2.319], [3.399, 8.98, 3.885], [0.559, 1.232, 9.051], [7.52, 4.435, 1.352], [0.871, 9.841, 5.127], [7.189, 1.879, 2.615], [2.628, 0.665, 0.729], [5.756, 0.46, 8.046], [2.385, 3.29, 2.274], [0.456, 6.395, 8.8], [9.783, 2.641, 1.441], [10.029, 2.374, 6.233], [6.73, 8.474, 10.006]], "Y": [[3.482, 5.737, 3.8], [10.1, 5.688, 5.823]]}}, "run_times": ["a learned potential's quench at 7 K/ps in LAMMPS, 4 melts to a run, 4 runs (399 to 401 atoms): 3,789 to 5,169 s each on 4 vCPUs (AMD EPYC).", "a learned potential's quench of 6 small cells in LAMMPS (77 atoms): 306 s on 4 vCPUs (AMD EPYC).", "r²SCAN relaxation, 6 runs (77 to 82 atoms): 21 to 100 s each on 16 vCPUs (AMD EPYC, Intel Xeon).", "r²SCAN single point, 6 runs (77 to 82 atoms): 6 to 12 s each on 16 vCPUs (AMD EPYC).", "HSE06 single point, 6 runs (77 to 82 atoms): 15 to 32 s each on 16 vCPUs (AMD EPYC, Intel Xeon)."]}